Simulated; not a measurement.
{"material": "P6₃/mmc CaIn₂P₂(10-10) on Pm-3m CsAu(110)", "family": "junctions of semiconductors and insulators", "design": {"substrate": "CsAu", "film": "CaIn2P2", "fit": 1}, "method": "One abrupt interface between two stoichiometric slabs in vacuum, at 0 K, with the film strained to the substrate. Indices are on the axes of each space group's standard setting. Each crystal was relaxed beforehand in r²SCAN+rVV10 in VASP. The learned potential PET-MAD ranked its faces and endings, and with D3 chose the arrangement, and but for magnetic metals and some other magnets set the film's thinning and inner displacements and each slab's far face, which DFT holds as they are. r²SCAN+rVV10 in our DFT code (PAW, 480 eV, dipole correction) relaxed up to 6 Å on each side of the interface, and the same atoms of each slab alone, for up to three pairs of endings. The values are those of the pair with the highest work of separation less the cost of its two cuts, which is the potential's less what the bare slabs gain in DFT. Band edges are those of the unstrained bulk crystals in HSE06, plus any spin–orbit shift from r²SCAN in VASP, lined up by the atoms' potentials in each slab's middle, and followed to the interface along any field there.", "check_against_measurements": {"summary": "The valence offsets were compared with published measurements on 103 pairs, whatever face was measured, and the conduction offsets on 40, many of them derived from measured gaps. They were 0.91 and 0.93 eV off (root mean square). Half of the valence offsets were within 0.38 eV, but 19 missed by over 1 eV, and the worst by 3.9 eV. Sorted afterwards, those with a face that is said to be made neutral by a partly filled plane, or with a warning of a field, did no better than predicting no change, and those with a gap of over 6 eV were about 1.2 eV off. The work and the dipole are unchecked. About a fifth of the library was added after this comparison: most of its magnets, ordered alloys and semimetals, every crystal of over 24 atoms, and those with Pr, Nd or a noble gas.", "properties": {"valence offset": {"bar": "missed, with a mean error in a change of 0.92 eV, against a bar of 0.35 and 1.76 for predicting no change", "least_change_taken_as_resolved": "0.95 eV"}, "conduction offset": {"bar": "missed, with a mean error in a change of 0.70 eV, against a bar of 0.35 and 1.42 for predicting no change", "least_change_taken_as_resolved": "0.95 eV"}}}, "warnings": ["Nothing tests how far the two crystals would react in time, or whether this interface could be grown. Other faces, endings or oxygen contents can give very different values."], "caution": "Some of these results are doubtful; see the notes after them.", "substrate": {"formula": "CsAu", "space_group": "Pm-3m", "lattice_lengths_A": [4.21, 4.21, 4.21], "face": "(110)", "cells_in_the_ending": 1, "outer_planes_before_relaxing": "CsAu, CsAu at 3.0 Å", "on_the_relaxed_bare_face": "each element's outermost atom lies at a depth of 0.0 Å for Cs and 0.2 Å for Au", "hse06_gap_eV": 1.07, "r2scan_rvv10_gap_without_spin_orbit_coupling_eV": 1.21, "spin_orbit_coupling_included": true, "bare_ionisation_energy_eV": 3.42, "bare_electron_affinity_eV": 2.35}, "film": {"formula": "CaIn2P2", "space_group": "P6_3/mmc", "lattice_lengths_A": [4.036, 4.036, 17.422], "face": "(10-10)", "cells_in_the_ending": 1, "outer_planes_before_relaxing": "In₂, P₂ at 1.2 Å, Ca₂ at 2.3 Å", "on_the_relaxed_bare_face": "each element's outermost atom lies at a depth of 0.0 Å for In, 0.4 Å for P and 1.8 Å for Ca", "note": "The lattice lengths are the unstrained crystal's, and the bare levels the strained film's.", "hse06_gap_eV": 1.14, "r2scan_rvv10_gap_without_spin_orbit_coupling_eV": 0.86, "spin_orbit_coupling_included": true, "bare_ionisation_energy_eV": 3.36, "bare_electron_affinity_eV": 2.21}, "fit": "1 cell of CaIn₂P₂(10-10) on 3 of CsAu(110), with [1-210] along [001], in 75.2 Å² and 118 atoms; the film is strained by +4.3% and +2.5% in the plane and −2.1% along its normal", "values": {"valence_offset_eV": 1.64, "conduction_offset_eV": 1.71, "work_of_separation_J_per_m2": 0.57, "shortest_distance_across_A": 2.75, "interface_dipole_eV": 1.57, "alignment": "a broken gap (type III), with the lower conduction edge in CsAu and the higher valence edge in CaIn₂P₂"}, "standard_errors": {"valence_offset_eV": 0.2, "conduction_offset_eV": 0.2, "interface_dipole_eV": 0.2}, "definitions": {"valence_offset_eV": "The film's valence edge less the substrate's.", "conduction_offset_eV": "The film's conduction edge less the substrate's.", "work_of_separation_J_per_m2": "The energy to part the interface into two relaxed slabs, with the film still strained.", "shortest_distance_across_A": "The shortest distance between an atom of the substrate and one of the film.", "interface_dipole_eV": "How far joining raises the film's levels against the substrate's, from where a common vacuum level puts them.", "standard_errors": "Rough allowances for tied endings, a field in a slab, charge in r²SCAN's bands or a semimetal's gap on the k-mesh. They aren't statistical, and leave out the method's own error."}, "search": ["the learned potential PET-MAD, with D3's dispersion, relaxed 32 placings, and has a work of separation of 0.59 J/m² for this one", "CsAu ends, before relaxing and in one cell of its face, in CsAu, CsAu at 3.0 Å", "CaIn₂P₂ ends, before relaxing and in one cell of its face, in In₂, P₂ at 1.2 Å, Ca₂ at 2.3 Å"], "other_endings": [], "bonding": "shortest distance across 2.75 Å (In–Au, the film's atom first); contacts within 1.17 times their covalent radii and 0.7 Å of both atoms' shortest: In–Au 2.7 per nm² at 2.75 Å, P–Cs 5.3 per nm² at 3.99–4.03 Å, Ca–Cs 5.3 per nm² at 4.24–4.25 Å", "structure": {"cell_A": [[4.21, 0.0, 0.0], [0.0, 17.86, 0.0], [0.0, 0.0, 60.48]], "symbols": "Cs Au Cs Au Cs Au Cs Au Cs Au Cs Au Cs Au Cs Au Cs Au Cs Au Cs Au Cs Au Cs Au Cs Au Cs Au Cs Au Cs Au Cs Au Cs Au Cs Au Cs Au Cs Au Cs Au Cs Au In In P P Ca Ca In In P P In In P P Ca Ca In In P P In In P P Ca Ca In In P P In In P P Ca Ca In In P P In In P P Ca Ca In In P P In In P P Ca Ca In In P P In In P P Ca Ca P P In In", "substrate_atoms": 48, "positions_from_the_learned_potential_A": [[0.0, 2.98, 6.6], [2.1, 0.0, 6.78], [4.21, 0.0, 9.65], [2.1, 2.98, 9.56], [0.0, 2.98, 12.57], [2.1, 0.0, 12.57], [0.0, 0.0, 15.55], [2.1, 2.98, 15.55], [0.0, 2.98, 18.53], [2.1, 0.0, 18.53], [0.0, 0.0, 21.5], [2.1, 2.98, 21.5], [0.0, 2.99, 24.38], [2.11, 17.8, 24.16], [0.01, 17.84, 26.84], [2.1, 3.19, 27.22], [0.0, 8.93, 6.6], [2.1, 5.95, 6.78], [4.21, 5.95, 9.65], [2.1, 8.93, 9.56], [0.0, 8.93, 12.57], [2.1, 5.95, 12.57], [0.0, 5.95, 15.55], [2.1, 8.93, 15.55], [0.0, 8.93, 18.53], [2.1, 5.95, 18.53], [0.0, 5.95, 21.5], [2.1, 8.93, 21.5], [0.01, 8.89, 24.82], [2.11, 5.52, 25.59], [0.01, 6.09, 28.5], [2.11, 8.92, 27.65], [0.0, 14.88, 6.6], [2.1, 11.91, 6.78], [4.21, 11.91, 9.65], [2.1, 14.89, 9.56], [0.0, 14.88, 12.57], [2.1, 11.91, 12.57], [0.0, 11.91, 15.55], [2.1, 14.88, 15.55], [0.0, 14.88, 18.53], [2.1, 11.91, 18.53], [0.0, 11.91, 21.5], [2.1, 14.88, 21.5], [0.0, 14.79, 24.41], [2.1, 12.26, 25.66], [0.0, 11.67, 28.56], [2.1, 14.6, 27.25], [2.11, 7.51, 53.87], [2.11, 10.32, 53.88], [0.01, 11.65, 53.28], [0.01, 6.18, 53.27], [2.11, 4.29, 51.99], [2.11, 13.53, 51.99], [0.01, 7.49, 50.89], [0.01, 10.34, 50.9], [0.0, 15.17, 51.02], [0.01, 2.65, 51.02], [2.11, 1.4, 49.99], [2.11, 16.42, 49.98], [2.11, 11.51, 49.84], [2.11, 6.31, 49.84], [0.01, 4.35, 48.69], [0.0, 13.46, 48.69], [2.11, 7.5, 47.52], [2.11, 10.32, 47.52], [2.11, 15.22, 47.56], [2.12, 2.6, 47.56], [0.02, 1.39, 46.45], [0.0, 16.43, 46.45], [0.01, 11.53, 46.41], [0.01, 6.29, 46.41], [2.11, 4.44, 45.27], [2.11, 13.37, 45.27], [0.01, 7.5, 44.09], [0.01, 10.32, 44.09], [0.0, 15.22, 44.13], [0.01, 2.6, 44.14], [2.12, 1.39, 43.03], [2.11, 16.43, 43.02], [2.11, 11.53, 42.99], [2.11, 6.29, 42.98], [0.01, 4.44, 41.85], [0.01, 13.37, 41.85], [2.11, 7.5, 40.67], [2.11, 10.32, 40.67], [2.11, 15.22, 40.71], [2.12, 2.6, 40.71], [0.02, 1.39, 39.61], [0.0, 16.43, 39.6], [0.01, 11.53, 39.56], [0.01, 6.29, 39.56], [2.11, 4.44, 38.43], [2.11, 13.37, 38.43], [0.01, 7.5, 37.25], [0.01, 10.32, 37.25], [0.0, 15.22, 37.29], [0.01, 2.6, 37.29], [2.12, 1.39, 36.18], [2.11, 16.43, 36.18], [2.11, 11.53, 36.14], [2.11, 6.29, 36.14], [0.01, 4.53, 35.0], [0.0, 13.29, 35.0], [2.11, 7.46, 33.65], [2.11, 10.36, 33.65], [2.11, 15.26, 33.91], [2.11, 2.56, 33.92], [0.01, 1.39, 32.8], [0.0, 16.43, 32.8], [0.0, 11.62, 32.59], [0.0, 6.2, 32.59], [2.11, 4.39, 31.79], [2.11, 13.43, 31.78], [0.0, 15.2, 30.5], [0.0, 2.63, 30.5], [2.11, 1.53, 29.4], [2.11, 16.28, 29.4]], "relaxed_positions_A": [[0.0, 2.98, 6.6], [2.1, 0.0, 6.78], [4.21, 0.0, 9.65], [2.1, 2.98, 9.56], [0.0, 2.98, 12.57], [2.1, 0.0, 12.57], [0.0, 0.0, 15.55], [2.1, 2.98, 15.55], [0.0, 2.98, 18.53], [2.1, 0.0, 18.53], [0.0, 0.0, 21.5], [2.1, 2.98, 21.5], [0.0, 2.98, 24.4], [2.11, 17.8, 24.14], [0.0, 17.83, 26.84], [2.11, 3.17, 27.24], [0.0, 8.93, 6.6], [2.1, 5.95, 6.78], [4.21, 5.95, 9.65], [2.1, 8.93, 9.56], [0.0, 8.93, 12.57], [2.1, 5.95, 12.57], [0.0, 5.95, 15.55], [2.1, 8.93, 15.55], [0.0, 8.93, 18.53], [2.1, 5.95, 18.53], [0.0, 5.95, 21.5], [2.1, 8.93, 21.5], [0.01, 8.9, 24.82], [2.11, 5.51, 25.64], [0.01, 6.13, 28.54], [2.11, 8.91, 27.54], [0.0, 14.88, 6.6], [2.1, 11.91, 6.78], [4.21, 11.91, 9.65], [2.1, 14.89, 9.56], [0.0, 14.88, 12.57], [2.1, 11.91, 12.57], [0.0, 11.91, 15.55], [2.1, 14.88, 15.55], [0.0, 14.88, 18.53], [2.1, 11.91, 18.53], [0.0, 11.91, 21.5], [2.1, 14.88, 21.5], [0.0, 14.8, 24.41], [2.11, 12.28, 25.68], [0.0, 11.65, 28.58], [2.11, 14.63, 27.25], [2.11, 7.51, 53.87], [2.11, 10.32, 53.88], [0.0, 11.65, 53.28], [0.0, 6.19, 53.27], [2.11, 4.29, 51.99], [2.1, 13.53, 51.99], [0.0, 7.5, 50.89], [0.0, 10.34, 50.89], [-0.0, 15.17, 51.01], [0.0, 2.65, 51.02], [2.11, 1.41, 49.99], [2.1, 16.43, 49.98], [2.11, 11.52, 49.84], [2.11, 6.32, 49.84], [0.0, 4.36, 48.69], [-0.0, 13.47, 48.68], [2.11, 7.5, 47.51], [2.11, 10.32, 47.52], [2.1, 15.22, 47.55], [2.11, 2.6, 47.56], [0.01, 1.39, 46.45], [-0.0, 16.43, 46.45], [0.0, 11.53, 46.41], [0.0, 6.29, 46.41], [2.11, 4.45, 45.27], [2.11, 13.38, 45.27], [0.0, 7.5, 44.09], [0.01, 10.32, 44.09], [-0.0, 15.22, 44.13], [0.01, 2.6, 44.14], [2.12, 1.39, 43.03], [2.1, 16.43, 43.02], [2.11, 11.53, 42.99], [2.11, 6.29, 42.98], [0.01, 4.45, 41.85], [0.0, 13.38, 41.85], [2.11, 7.5, 40.67], [2.11, 10.32, 40.67], [2.1, 15.22, 40.71], [2.11, 2.6, 40.71], [0.01, 1.39, 39.61], [-0.0, 16.43, 39.6], [0.0, 11.53, 39.56], [0.0, 6.29, 39.56], [2.11, 4.45, 38.43], [2.11, 13.38, 38.43], [0.0, 7.5, 37.24], [0.01, 10.32, 37.25], [-0.0, 15.22, 37.28], [0.01, 2.6, 37.29], [2.12, 1.39, 36.18], [2.1, 16.43, 36.18], [2.11, 11.53, 36.14], [2.11, 6.29, 36.14], [0.01, 4.53, 35.01], [0.0, 13.29, 35.02], [2.11, 7.45, 33.67], [2.11, 10.37, 33.67], [2.11, 15.27, 33.89], [2.11, 2.56, 33.89], [0.01, 1.39, 32.79], [0.0, 16.43, 32.79], [0.0, 11.61, 32.57], [0.0, 6.21, 32.57], [2.11, 4.4, 31.81], [2.11, 13.43, 31.81], [0.0, 15.18, 30.47], [0.0, 2.64, 30.47], [2.11, 1.51, 29.44], [2.11, 16.3, 29.44]], "largest_force_eV_per_A": 0.033}, "notes_on_the_results": {"warnings": ["The slab of CsAu carries a field, by which its levels are put 0.18 eV lower at the interface than in its middle. The values are less sure for that.", "Alone, the slab of CaIn₂P₂ has states deep in its gap, as a face that isn't fully reconstructed does. Its bare levels, the dipole and the work may therefore be far from a real surface's, and so may the line-up where the crystals hardly bond.", "In r²SCAN's narrower gaps the two crystals' bands overlap, so charge that passes between them may make the offsets too small.", "The joined cell has rearranged, moving an atom of Au in CsAu by 1.3 Å, and another search could end elsewhere."]}, "run_times": ["structure search with the learned potential PET-MAD and D3 (118 atoms): 200 s on 16 vCPUs (AMD EPYC).", "r²SCAN+rVV10 potentials and edges of a bulk crystal in our DFT code, 2 runs (2 to 10 atoms): 4 to 14 s each on 16 vCPUs (AMD EPYC, Intel Xeon).", "HSE06 band edges of a bulk crystal in our DFT code, 2 runs (2 to 10 atoms): 5 to 13 s each on 16 vCPUs (AMD EPYC, Intel Xeon).", "r²SCAN+rVV10 relaxation of a slab in our DFT code, 3 runs (48 to 118 atoms): 26 to 458 s each on 16 vCPUs (AMD EPYC, Intel Xeon).", "r²SCAN+rVV10 single point of a slab in our DFT code, 3 runs (48 to 118 atoms): 40 to 400 s each on 16 vCPUs (AMD EPYC, Intel Xeon)."]}